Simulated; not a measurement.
{"series": "Adsorption of iPrOH on bare oxides", "what_changes": "the oxide", "about": "These values are gathered from the members' own records, and the series may have further members that aren't given here. A pair of members is compared in the methods that have both. The methods disagree on it if two put it in opposite orders, each by more than any stated margin, and it's otherwise too close to tell if one is within that margin. Signs are counted likewise. A percentage is null where the mean size is within the margin. Agreement between methods doesn't show that they're right.", "quantities": [{"quantity": "adsorption energy, in eV", "methods_and_checks": ["Plane-wave PAW DFT, with one adsorbate in a periodic slab's cell. A learned potential proposed the poses, r²SCAN+rVV10 relaxed the best, and the other functionals took its lowest structure, which they relaxed again on metals and left as it was elsewhere, so another form may be lower in them. Each value is for the lowest structure found in which the adsorbate stays whole, counted from the clean slab and the free adsorbate, and is negative for binding. A member that reacted in every start, or in effect in its lowest structure, is missing. Reactions weren't searched for and no barrier was calculated, so a member with no remark on a lower product may be only metastable too. Members can also differ in their cell, as each one's coverage shows, and unlike surfaces in their slab's thickness and in how fully they're ended."], "members": [{"member": "bare MgO(100)", "note": "0.7 per nm²; O bonded to the surface's Mg at 2.18 Å, hydrogen-bonded", "r²SCAN+rVV10": -0.82, "rev-vdW-DF2": -0.7, "RPBE-D3": -0.78, "HSE06-D3": -0.9, "ωB97M-V": -0.78}, {"member": "bare α-Al₂O₃(0001)", "note": "0.7 per nm²; O bonded to the surface's Al at 1.89 Å", "r²SCAN+rVV10": -1.83, "rev-vdW-DF2": -1.64, "RPBE-D3": -1.6, "HSE06-D3": -1.87, "ωB97M-V": -1.84}, {"member": "bare α-quartz SiO₂(0001), closed by siloxane bridges", "note": "0.7 per nm²; no bond to the surface; its class is unchecked against measurements", "r²SCAN+rVV10": -0.33, "rev-vdW-DF2": -0.29, "RPBE-D3": -0.34, "HSE06-D3": -0.35, "ωB97M-V": -0.35}, {"member": "bare anatase TiO₂(101)", "note": "0.9 per nm²; O bonded to the surface's Ti at 2.20 Å, hydrogen-bonded", "r²SCAN+rVV10": -1.29, "rev-vdW-DF2": -1.12, "RPBE-D3": -1.08, "HSE06-D3": -1.26, "ωB97M-V": -1.3}, {"member": "bare Cu₂O(111)", "note": "0.8 per nm²; O bonded to the surface's Cu at 1.91 Å, hydrogen-bonded; counted from another form of the clean slab, 0.12 eV below its first in r²SCAN+rVV10", "r²SCAN+rVV10": -1.41, "rev-vdW-DF2": -1.23, "RPBE-D3": -1.35, "HSE06-D3": -1.51, "ωB97M-V": -1.63}, {"member": "bare wurtzite ZnO(10-10)", "note": "0.7 per nm²; O bonded to the surface's Zn at 2.02 Å, hydrogen-bonded", "r²SCAN+rVV10": -1.64, "rev-vdW-DF2": -1.44, "RPBE-D3": -1.52, "HSE06-D3": -1.57, "ωB97M-V": -1.6}, {"member": "bare β-Ga₂O₃(010)", "note": "0.7 per nm²; O bonded to the surface's Ga at 1.94 Å, hydrogen-bonded; counted from a metastable form of the clean slab", "r²SCAN+rVV10": -2.12, "rev-vdW-DF2": -1.85, "RPBE-D3": -1.67, "HSE06-D3": -2.03, "ωB97M-V": -2.07}, {"member": "bare monoclinic ZrO₂(-111)", "note": "0.8 per nm²; O bonded to the surface's Zr at 2.25 Å, hydrogen-bonded", "r²SCAN+rVV10": -1.56, "rev-vdW-DF2": -1.39, "RPBE-D3": -1.25, "HSE06-D3": -1.57, "ωB97M-V": -1.58}, {"member": "bare α-MoO₃(010)", "note": "0.8 per nm²; hydrogen-bonded", "r²SCAN+rVV10": -0.5, "rev-vdW-DF2": -0.36, "RPBE-D3": -0.34, "HSE06-D3": -0.4, "ωB97M-V": -0.48}, {"member": "bare bixbyite In₂O₃(111)", "note": "0.6 per nm²; O bonded to the surface's In at 2.39 Å, hydrogen-bonded", "r²SCAN+rVV10": -1.33, "rev-vdW-DF2": -1.11, "RPBE-D3": -1.0, "HSE06-D3": -1.27, "ωB97M-V": -1.33}, {"member": "bare rutile SnO₂(110)", "note": "0.8 per nm²; O bonded to the surface's Sn at 2.15 Å, hydrogen-bonded", "r²SCAN+rVV10": -2.11, "rev-vdW-DF2": -1.81, "RPBE-D3": -1.58, "HSE06-D3": -2.06, "ωB97M-V": -2.14}, {"member": "bare hexagonal La₂O₃(0001)", "note": "0.8 per nm²; O bonded to the surface's La at 2.66 Å, hydrogen-bonded", "r²SCAN+rVV10": -0.89, "rev-vdW-DF2": -0.79, "RPBE-D3": -0.73, "HSE06-D3": -0.99, "ωB97M-V": -0.88}, {"member": "bare monoclinic HfO₂(-111)", "note": "0.8 per nm²; O bonded to the surface's Hf at 2.21 Å, hydrogen-bonded", "r²SCAN+rVV10": -1.67, "rev-vdW-DF2": -1.47, "RPBE-D3": -1.32, "HSE06-D3": -1.65, "ωB97M-V": -1.68}, {"member": "bare monoclinic WO₃(001)", "note": "0.9 per nm²; O bonded to the surface's W at 2.24 Å, hydrogen-bonded; its own record has a doubt", "r²SCAN+rVV10": -1.52, "rev-vdW-DF2": -1.29, "RPBE-D3": -1.03, "HSE06-D3": -1.29, "ωB97M-V": -1.51}], "agreement": {"margin": 0.05, "all methods": {"on_each_member's_sign": {"agree": 14, "disagree": 0}, "on_each_pair's_order": {"agree": 77, "disagree": 4, "too_close_to_tell": 10}}, "rev-vdW-DF2 against r²SCAN+rVV10": {"on_each_member's_sign": {"agree": 14, "disagree": 0}, "on_each_pair's_order": {"agree": 86, "disagree": 0, "too_close_to_tell": 5}, "mean_difference": 0.181, "mean_absolute_difference_as_percent_of_the_mean_size": 13.3, "mean_absolute_difference_in_changes_between_members_as_percent_of_their_mean_size": 12.1}, "RPBE-D3 against r²SCAN+rVV10": {"on_each_member's_sign": {"agree": 14, "disagree": 0}, "on_each_pair's_order": {"agree": 79, "disagree": 2, "too_close_to_tell": 10}, "mean_difference": 0.245, "mean_absolute_difference_as_percent_of_the_mean_size": 18.1, "mean_absolute_difference_in_changes_between_members_as_percent_of_their_mean_size": 31.7}, "HSE06-D3 against r²SCAN+rVV10": {"on_each_member's_sign": {"agree": 14, "disagree": 0}, "on_each_pair's_order": {"agree": 82, "disagree": 1, "too_close_to_tell": 8}, "mean_difference": 0.0214, "mean_absolute_difference_as_percent_of_the_mean_size": 5.3, "mean_absolute_difference_in_changes_between_members_as_percent_of_their_mean_size": 16.2}, "ωB97M-V against r²SCAN+rVV10": {"on_each_member's_sign": {"agree": 14, "disagree": 0}, "on_each_pair's_order": {"agree": 82, "disagree": 1, "too_close_to_tell": 8}, "mean_difference": -0.0107, "mean_absolute_difference_as_percent_of_the_mean_size": 2.6, "mean_absolute_difference_in_changes_between_members_as_percent_of_their_mean_size": 9.1}}}]}